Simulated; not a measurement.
{"formula": "Ti2Pd2In", "space_group": "P4_2/mnm", "property": "plasma frequency and Fermi velocity", "method": {"name": "r²SCAN", "program": "The DFT code and BoltzTraP2 26.3.1", "known_error": "In our tests on 28 metals, its plasma frequencies missed the measured ones by 13% in the median and were mostly too high, most of all in the magnets Fe and FeSn, at 1.7 and 2.6 times the measured."}, "notes": ["BoltzTraP2 interpolated the bands from 165 irreducible k-points. The sums over the Fermi surface are at 300 K, without spin–orbit coupling. The plasma frequency is Drude's, unscreened. All electrons are taken to have one mean free path λ, which isn't calculated. Correlations that make electrons heavier are left out."], "caution": "The crystal's structure or ground state is in some doubt; see the notes after the results.", "values": {"plasma_frequency_eV": 2.77, "rms_fermi_velocity_1e5_m_per_s": 2.78, "resistivity_times_mean_free_path_1e-16_ohm_m2": 18.6, "lowest_plasma_frequency_eV": 2.12, "highest_plasma_frequency_eV": 3.75, "resistivity_times_mean_free_path_along_best_axis_1e-16_ohm_m2": 10.5, "resistivity_times_mean_free_path_along_worst_axis_1e-16_ohm_m2": 30.2}, "structure": {"cell": {"a": 7.245, "c": 6.453}, "sites": [["Ti", "4f", 0.1496, 0.1496, 0], ["Ti", "4g", 0.3162, 0.6838, 0], ["Pd", "8j", 0.3688, 0.3688, 0.2191], ["In", "4d", 0, 0.5, 0.25]], "relaxed_in": "r²SCAN", "starting_structure": "a guess, made by putting other elements into another crystal's structure, and relaxing or resizing it with learned potentials"}, "ground_state": {"method": "r²SCAN", "program": "dft", "energy_above_hull_meV_per_atom": 0, "magnetic_order": "none"}, "notes_on_the_results": {"notes": ["The plasma frequency is 2.12 eV in the ab plane and 3.75 along c, with a root mean square of 2.77. On their own k-mesh, these sums have 0.65 states per eV and atom at the Fermi level.", "The resistivity times λ is 30.2 × 10⁻¹⁶ Ω m² in the ab plane and 10.5 along c, with a harmonic mean of 18.6.", "The remaining notes are on the crystal's structure and ground state.", "Learned potentials relaxed some other structures of this formula and put them higher, and DFT didn't calculate them, so one may still be lower."]}, "run_times": {"this_property": ["r²SCAN single point with band energies, 5 runs (20 atoms, 128 k-points): from 16 s (bands at 36 k-points) to 44 s (bands at 320 k-points) on 16 vCPUs, summing to 2.7 min.", "BoltzTraP2, band interpolation and Boltzmann transport, 3 runs (20 atoms, 12 bands): from 3 s (36 irreducible k-points) to 3 s (165 irreducible k-points) on 4 vCPUs (Intel Xeon), summing to 9 s.", "Together these used 44 vCPU-minutes."]}}